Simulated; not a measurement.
{"material": "I4/m Ti₅Se₄(100) on F-43m VFeSb(110)", "family": "metals on semiconductors and insulators", "design": {"substrate": "VFeSb", "film": "Ti5Se4", "fit": 1}, "method": "One abrupt interface between two stoichiometric slabs in vacuum, at 0 K, with the film strained to the substrate. Each crystal was relaxed beforehand in r²SCAN+rVV10 in VASP. The learned potential PET-MAD ranked its faces and endings, and with D3 chose the arrangement, and but for a ferromagnet set the film's thinning and inner displacements and each slab's far face, which DFT holds as they are. r²SCAN+rVV10 in our DFT code (PAW, 480 eV, dipole correction) relaxed up to 6 Å on each side of the interface, and the same atoms of each slab alone, for up to three pairs of endings. The values are those of the pair with the highest work of separation less what its two cuts cost in the potential. Band edges are those of the unstrained bulk crystals in HSE06, plus any spin–orbit shift from r²SCAN in VASP, lined up by the atoms' potentials in each slab's middle, and followed to the interface along any field there.", "check_against_measurements": {"summary": "The barriers were compared with published measurements on 249 pairs, whatever face was measured and with a pair's two barriers related by its measured gap, and were 0.45 eV off for electrons and 0.53 for holes (root mean square), with the largest misses on wide gaps. Their differences between two substrates under one metal beat predicting none, though for electrons only narrowly without the gaps of over 5 eV, but those between two metals on one substrate didn't: they were 0.44 eV off against 0.38, though 70% of those measured at 0.2 eV or more had the right sign. The works were compared with those of 62 pairs, mostly from liquid drops on ceramics or glass and then raised by 28% (the median by which the solid metals' calculated surface energies exceed their liquids' measured surface tensions), and were 0.76 J/m² too high on average, most of all on nitrides, SiC and diamond, and their differences were worse than predicting none (1.04 against 0.54 J/m²). The dipole is unchecked. Where two metals' barriers were calculated to differ by 0.65 eV or more, the measured difference was typically a third of that, so a ranking of metals is the calculation's, and may not hold in real contacts. The 25 electron barriers that were calculated at 0.6 eV or less, with 1.5 eV or more for holes, were 0.5 eV too low on average. About a fifth of the library was added after this comparison: most of its magnets, ordered alloys and semimetals, every crystal of over 24 atoms, and those with Pr, Nd or a noble gas. Eleven electron barriers with those metals, seven of them Cr's, were then 0.77 eV off, or 0.43 without Cr on BN, which was 2.2 eV too low. Three more were stopped unfinished.", "properties": {"electron barrier": {"bar": "missed, with an error in a change of substrate of 0.63 eV, against a bar of 0.40 and 1.31 for predicting no change", "least_change_taken_as_resolved": "0.65 eV"}, "hole barrier": {"bar": "missed, with an error in a change of substrate of 0.80 eV, against a bar of 0.40 and 1.71 for predicting no change", "least_change_taken_as_resolved": "0.8 eV"}}, "failed": {"a barrier's change between two metals on one substrate": "an error of 0.44 eV, against a bar of 0.40 and 0.38 for predicting no change", "work of separation": "an error in a change of 1.04 J/m², against a bar of 0.45 and 0.54 for predicting no change"}}, "warnings": ["Nothing tests whether the two crystals would react, or whether this interface could be grown. Other faces, endings or oxygen contents can give very different values."], "caution": "Some of these results are doubtful; see the notes after them.", "substrate": {"formula": "VFeSb", "space_group": "F-43m", "lattice_lengths_A": [5.738, 5.738, 5.738], "face": "(110)", "cells_in_the_ending": 1, "outer_planes_before_relaxing": "VFeSb, VFeSb at 2.0 Å", "hse06_gap_eV": 1.44, "spin_orbit_coupling_included": true, "bare_ionisation_energy_eV": 4.92, "bare_electron_affinity_eV": 3.48}, "film": {"formula": "Ti5Se4", "space_group": "I4/m", "lattice_lengths_A": [9.658, 9.658, 3.485], "face": "(100)", "cells_in_the_ending": 1, "outer_planes_before_relaxing": "Se, Ti at 0.8 Å, Ti at 1.4 Å, Se at 2.1 Å", "bare_work_function_eV": 3.5}, "fit": "2 cells of Ti₅Se₄(100) on 3 of VFeSb(110), with [001] along [1-1-2], in 69.9 Å² and 153 atoms; the film is strained by +2.9% and +0.8% in the plane and −1.9% along its normal", "values": {"electron_barrier_eV": 0.74, "hole_barrier_eV": 0.71, "work_of_separation_J_per_m2": 1.88, "shortest_distance_across_A": 2.32, "interface_dipole_eV": -0.71}, "standard_errors": {}, "definitions": {"electron_barrier_eV": "The substrate's conduction edge less the Fermi level.", "hole_barrier_eV": "The Fermi level less the substrate's valence edge.", "work_of_separation_J_per_m2": "The energy to part the interface into two relaxed slabs, with the film still strained.", "shortest_distance_across_A": "The shortest distance between an atom of the substrate and one of the film.", "interface_dipole_eV": "How far joining raises the film's levels against the substrate's, from where a common vacuum level puts them."}, "search": ["the learned potential PET-MAD, with D3's dispersion, relaxed 32 placings, and has a work of separation of 2.06 J/m² for this one", "VFeSb ends, before relaxing and in one cell of its face, in VFeSb, VFeSb at 2.0 Å", "Ti₅Se₄ ends, before relaxing and in one cell of its face, in Se, Ti at 0.8 Å, Ti at 1.4 Å, Se at 2.1 Å"], "other_endings": [], "bonding": "shortest distance across 2.32 Å (Se–Fe, the film's atom first); contacts within 1.17 times their covalent radii and 0.7 Å of both atoms' shortest: Se–Fe 2.9 per nm² at 2.32–2.34 Å, Ti–Fe 4.3 per nm² at 2.46–2.87 Å, Ti–V 2.9 per nm² at 2.51–2.89 Å, Se–V 5.7 per nm² at 2.60–2.72 Å, Ti–Sb 7.2 per nm² at 2.74–3.21 Å", "structure": {"cell_A": [[4.058, 5.738, 0.0], [-8.115, 5.738, 0.0], [0.0, 0.0, 50.4]], "symbols": "V Fe Sb V Fe Sb V Fe Sb V Fe Sb V Fe Sb V Fe Sb V Fe Sb V Fe Sb V Fe Sb V Fe Sb V Fe Sb V Fe Sb V Fe Sb V Fe Sb V Fe Sb V Fe Sb V Fe Sb V Fe Sb V Fe Sb V Fe Sb V Fe Sb V Fe Sb V Fe Sb V Fe Sb V Fe Sb V Fe Sb V Fe Sb V Fe Sb V Fe Sb V Fe Sb V Fe Sb V Fe Sb V Fe Sb Se Ti Ti Se Ti Se Ti Ti Se Se Ti Ti Se Ti Se Ti Ti Se Se Ti Ti Se Ti Se Ti Ti Se Se Ti Ti Se Ti Se Ti Ti Se Se Ti Ti Se Ti Se Ti Ti Se Se Ti Ti Se Ti Se Ti Ti Se", "substrate_atoms": 99, "positions_from_the_learned_potential_A": [[-4.06, 5.59, 7.42], [-2.03, 9.94, 7.42], [-4.06, 8.42, 6.99], [-2.03, 8.59, 9.12], [-4.06, 7.09, 9.2], [-2.03, 5.71, 9.33], [-4.06, 5.7, 11.31], [-2.03, 10.01, 11.33], [-4.06, 8.56, 11.22], [-2.03, 8.61, 13.29], [-4.06, 7.17, 13.29], [-2.03, 5.74, 13.29], [-4.06, 5.74, 15.32], [-6.09, 4.3, 15.32], [-4.06, 8.61, 15.32], [-2.03, 8.61, 17.35], [-4.06, 7.17, 17.35], [-2.03, 5.74, 17.35], [-4.06, 5.74, 19.38], [-6.09, 4.3, 19.38], [-4.06, 8.61, 19.38], [-2.03, 8.61, 21.41], [-4.06, 7.17, 21.41], [-2.03, 5.74, 21.41], [-4.05, 5.71, 23.4], [-2.01, 10.02, 23.38], [-4.04, 8.59, 23.48], [-2.01, 8.57, 25.58], [-4.04, 7.17, 25.54], [-2.04, 5.72, 25.39], [-3.99, 5.57, 27.46], [-1.99, 9.96, 27.42], [-4.03, 8.48, 27.73], [-4.06, 11.33, 7.42], [2.03, 4.2, 7.42], [-0.0, 2.68, 6.99], [-6.09, 8.59, 9.12], [-0.0, 1.35, 9.2], [-6.09, 5.71, 9.33], [-4.06, 11.43, 11.31], [2.03, 4.27, 11.33], [-0.0, 2.83, 11.22], [-6.09, 8.61, 13.29], [0.0, 1.43, 13.29], [-6.09, 5.74, 13.29], [0.0, 0.0, 15.32], [2.03, 4.3, 15.32], [-0.0, 2.87, 15.32], [2.03, 2.87, 17.35], [-0.0, 1.43, 17.35], [-6.09, 5.74, 17.35], [0.0, 0.0, 19.38], [2.03, 4.3, 19.38], [-0.0, 2.87, 19.38], [2.03, 2.87, 21.41], [-0.0, 1.43, 21.41], [-6.09, 5.74, 21.41], [-4.05, 11.46, 23.42], [2.02, 4.27, 23.39], [-0.01, 2.85, 23.45], [-6.06, 8.58, 25.52], [0.03, 1.34, 25.39], [-6.02, 5.7, 25.39], [-4.06, 11.26, 27.2], [2.02, 4.28, 27.45], [-0.11, 2.71, 27.46], [-0.0, 5.59, 7.42], [-2.03, 4.2, 7.42], [-0.0, 8.42, 6.99], [-2.03, 2.85, 9.12], [-0.0, 7.09, 9.2], [2.03, 5.71, 9.33], [0.0, 5.7, 11.31], [-2.03, 4.27, 11.33], [-0.0, 8.56, 11.22], [-2.03, 2.87, 13.29], [0.0, 7.17, 13.29], [2.03, 5.74, 13.29], [-0.0, 5.74, 15.32], [-2.03, 4.3, 15.32], [-4.06, 2.87, 15.32], [-2.03, 2.87, 17.35], [-0.0, 7.17, 17.35], [2.03, 5.74, 17.35], [-0.0, 5.74, 19.38], [-2.03, 4.3, 19.38], [-4.06, 2.87, 19.38], [-2.03, 2.87, 21.41], [-0.0, 7.17, 21.41], [2.03, 5.74, 21.41], [0.0, 5.71, 23.4], [-2.05, 4.28, 23.38], [-0.02, 8.57, 23.47], [-2.09, 2.84, 25.48], [-0.02, 7.12, 25.53], [1.99, 5.71, 25.4], [0.02, 5.63, 27.45], [-2.08, 4.2, 27.28], [0.02, 8.41, 27.74], [-7.08, 6.79, 43.41], [-4.72, 7.28, 42.48], [3.15, 6.01, 41.88], [-4.48, 4.95, 41.39], [-6.62, 6.46, 40.74], [-0.7, 2.27, 40.26], [-4.03, 6.78, 39.56], [3.52, 5.75, 38.94], [-2.02, 5.36, 38.68], [-6.14, 6.12, 38.16], [-1.55, 2.88, 37.92], [-4.11, 4.69, 37.3], [0.61, 3.51, 36.63], [-1.54, 5.02, 36.07], [-3.7, 6.54, 35.5], [-1.01, 2.49, 34.83], [-3.58, 4.3, 34.18], [-7.06, 6.77, 34.01], [-1.08, 4.69, 33.46], [-4.6, 7.11, 33.17], [3.01, 6.14, 32.66], [-4.49, 4.86, 31.77], [-6.64, 6.42, 31.4], [-0.58, 2.3, 30.9], [-4.0, 6.86, 30.04], [3.34, 5.88, 29.59], [-6.24, 6.04, 28.92], [-5.05, 9.66, 43.41], [-2.7, 10.15, 42.48], [1.12, 3.14, 41.88], [-2.45, 7.82, 41.39], [-4.59, 9.33, 40.74], [1.33, 5.14, 40.26], [-2.0, 9.65, 39.56], [1.49, 2.88, 38.94], [0.0, 8.23, 38.68], [-4.11, 8.99, 38.16], [0.48, 5.75, 37.92], [-2.08, 7.56, 37.3], [2.64, 6.37, 36.63], [0.49, 7.89, 36.07], [-1.67, 9.41, 35.5], [1.02, 5.36, 34.83], [-1.53, 7.17, 34.21], [-5.03, 9.64, 34.03], [0.96, 7.57, 33.45], [-2.53, 10.04, 33.18], [0.98, 3.26, 32.68], [-2.45, 7.79, 31.89], [-4.56, 9.36, 31.4], [1.36, 5.11, 30.93], [-2.22, 9.47, 29.95], [1.73, 3.01, 29.5], [-1.97, 5.66, 29.11]], "relaxed_positions_A": [[-4.06, 5.59, 7.42], [-2.03, 9.94, 7.42], [-4.06, 8.42, 6.99], [-2.03, 8.59, 9.12], [-4.06, 7.09, 9.2], [-2.03, 5.71, 9.33], [-4.06, 5.7, 11.31], [-2.03, 10.01, 11.33], [-4.06, 8.56, 11.22], [-2.03, 8.61, 13.29], [-4.06, 7.17, 13.29], [-2.03, 5.74, 13.29], [-4.06, 5.74, 15.32], [-6.09, 4.3, 15.32], [-4.06, 8.61, 15.32], [-2.03, 8.61, 17.35], [-4.06, 7.17, 17.35], [-2.03, 5.74, 17.35], [-4.06, 5.74, 19.38], [-6.09, 4.3, 19.38], [-4.06, 8.61, 19.38], [-2.03, 8.61, 21.41], [-4.06, 7.17, 21.41], [-2.03, 5.74, 21.41], [-4.05, 5.73, 23.39], [-2.01, 10.05, 23.42], [-4.04, 8.61, 23.47], [-2.03, 8.63, 25.6], [-4.05, 7.24, 25.57], [-2.04, 5.79, 25.39], [-4.0, 5.65, 27.47], [-2.04, 10.06, 27.49], [-4.06, 8.56, 27.78], [-4.06, 11.33, 7.42], [2.03, 4.2, 7.42], [-0.0, 2.68, 6.99], [-6.09, 8.59, 9.12], [-0.0, 1.35, 9.2], [-6.09, 5.71, 9.33], [-4.06, 11.43, 11.31], [2.03, 4.27, 11.33], [-0.0, 2.83, 11.22], [-6.09, 8.61, 13.29], [0.0, 1.43, 13.29], [-6.09, 5.74, 13.29], [0.0, 0.0, 15.32], [2.03, 4.3, 15.32], [0.0, 2.87, 15.32], [2.03, 2.87, 17.35], [0.0, 1.43, 17.35], [-6.09, 5.74, 17.35], [0.0, 0.0, 19.38], [2.03, 4.3, 19.38], [0.0, 2.87, 19.38], [2.03, 2.87, 21.41], [0.0, 1.43, 21.41], [-6.09, 5.74, 21.41], [-4.05, 11.47, 23.42], [2.03, 4.3, 23.43], [-0.01, 2.87, 23.45], [-6.04, 8.63, 25.51], [0.02, 1.38, 25.42], [-6.01, 5.76, 25.41], [-4.08, 11.36, 27.18], [2.03, 4.38, 27.49], [-0.09, 2.84, 27.43], [-0.0, 5.59, 7.42], [-2.03, 4.2, 7.42], [-0.0, 8.42, 6.99], [-2.03, 2.85, 9.12], [-0.0, 7.09, 9.2], [2.03, 5.71, 9.33], [0.0, 5.7, 11.31], [-2.03, 4.27, 11.33], [-0.0, 8.56, 11.22], [-2.03, 2.87, 13.29], [0.0, 7.17, 13.29], [2.03, 5.74, 13.29], [0.0, 5.74, 15.32], [-2.03, 4.3, 15.32], [-4.06, 2.87, 15.32], [-2.03, 2.87, 17.35], [0.0, 7.17, 17.35], [2.03, 5.74, 17.35], [0.0, 5.74, 19.38], [-2.03, 4.3, 19.38], [-4.06, 2.87, 19.38], [-2.03, 2.87, 21.41], [0.0, 7.17, 21.41], [2.03, 5.74, 21.41], [-0.01, 5.73, 23.41], [-2.05, 4.31, 23.41], [-0.02, 8.59, 23.46], [-2.11, 2.91, 25.49], [-0.03, 7.2, 25.55], [1.97, 5.78, 25.41], [0.0, 5.72, 27.47], [-2.09, 4.31, 27.32], [0.02, 8.5, 27.76], [-7.05, 6.76, 43.49], [-4.69, 7.24, 42.56], [3.19, 5.98, 41.96], [-4.45, 4.92, 41.47], [-6.58, 6.43, 40.82], [-0.66, 2.24, 40.34], [-3.99, 6.75, 39.63], [3.55, 5.72, 39.02], [-1.99, 5.33, 38.76], [-6.1, 6.09, 38.24], [-1.51, 2.85, 38.0], [-4.07, 4.65, 37.38], [0.65, 3.47, 36.71], [-1.51, 4.99, 36.15], [-3.66, 6.51, 35.58], [-0.97, 2.46, 34.91], [-3.56, 4.29, 34.25], [-7.05, 6.76, 34.06], [-1.05, 4.66, 33.54], [-4.54, 7.09, 33.23], [3.01, 6.12, 32.68], [-4.44, 4.86, 31.85], [-6.56, 6.44, 31.48], [-0.58, 2.18, 30.88], [-3.94, 6.84, 30.1], [3.49, 5.61, 29.63], [-6.16, 6.11, 28.99], [-5.02, 9.63, 43.49], [-2.66, 10.11, 42.56], [1.16, 3.11, 41.96], [-2.42, 7.79, 41.47], [-4.56, 9.3, 40.82], [1.37, 5.11, 40.34], [-1.96, 9.62, 39.63], [1.53, 2.85, 39.02], [0.04, 8.2, 38.76], [-4.07, 8.95, 38.24], [0.51, 5.72, 38.0], [-2.04, 7.52, 37.38], [2.67, 6.34, 36.71], [0.52, 7.86, 36.15], [-1.63, 9.38, 35.58], [1.06, 5.33, 34.91], [-1.51, 7.14, 34.28], [-5.02, 9.62, 34.03], [0.99, 7.53, 33.55], [-2.47, 10.02, 33.25], [0.96, 3.22, 32.68], [-2.4, 7.81, 31.95], [-4.52, 9.33, 31.39], [1.37, 5.08, 30.96], [-2.06, 9.5, 29.99], [1.69, 3.02, 29.51], [-1.97, 5.69, 29.17]], "largest_force_eV_per_A": 0.049}, "notes_on_the_results": {"known_limit": "The crystals have begun to react or mix, which the values include, where atoms have lost at least half of their shortest bonds to their own crystal and are bonded to the other: 1 Se of Ti₅Se₄ (from Ti to Fe). Against measurements of liquid metals on crystals with a gap, this method's works of separation did worse than predicting no change. They are those of ideal, clean faces, and can be many times the measured ones, above all on diamond, SiC and nitrides. Our DFT code often warns that a k-mesh, which is shifted off Γ, lacks the crystal's symmetry. For 107 bulk crystals with that warning, the HSE06 gaps were within 0.1 eV of VASP's. Its effect on the slabs is untested.", "warnings": ["The slab of VFeSb carries a field, by which its levels are put 0.16 eV lower at the interface than in its middle. The values are less sure for that.", "Alone, the slab of VFeSb has states deep in its gap, as a face that isn't fully reconstructed does. Its bare levels, the dipole and the work may therefore be far from a real surface's.", "The interface has rearranged, moving an atom of Se in Ti₅Se₄ by 3.9 Å. The work includes that, and another search could end elsewhere."]}, "run_times": ["structure search with the learned potential PET-MAD and D3 (153 atoms): 425 s on 16 vCPUs (AMD EPYC).", "r²SCAN+rVV10 potentials and edges of a bulk crystal in our DFT code (3 atoms): 7 s on 16 vCPUs (Intel Xeon).", "HSE06 band edges of a bulk crystal in our DFT code (3 atoms): 13 s on 16 vCPUs (AMD EPYC).", "r²SCAN+rVV10 relaxation of a slab in our DFT code, 3 runs (54 to 153 atoms): 78 to 758 s each on 16 vCPUs (AMD EPYC, Intel Xeon).", "r²SCAN+rVV10 single point of a slab in our DFT code (153 atoms): 512 s on 60 vCPUs (AMD EPYC).", "r²SCAN+rVV10 single point of a slab in our DFT code, 2 runs (54 to 99 atoms): 72 to 238 s each on 16 vCPUs (AMD EPYC)."]}